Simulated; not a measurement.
{"reaction": "Hf(CH3)F3 + Al(CH3)3 → Hf(CH3)2F2 + Al(CH3)2F", "what": "Exchange of ligands in the gas: F on Hf changes places with CH3 on the Al of Al(CH3)3.", "about": "One reaction of two uncharged molecules in the gas. The first is a precursor for atomic layer or chemical vapour deposition, a fragment of one or the product of its earlier exchanges, and the other a co-reactant, etchant, by-product or radical that it may meet. Such reactions run where doses overlap, and are only analogues of those on a surface. The reaction was listed by rule, so the same pair may react faster in another way, and its molecules may never have been made. Each is taken as a monomer, though some, such as BH3 and many of Al's, dimerise. Formulas show which atoms are joined, and no multiple bonds.", "method": {"program": "PySCF 2.15.1, in Gaussian basis sets with density fitting. Elements beyond Kr have scalar-relativistic core potentials, and lighter ones no relativity.", "search": "The learned potential OrbMol-v2 searched each molecule's shapes, conformers and spins. It sought the path from random guesses with the bonds half made, and by drawing the free molecules together, and followed each saddle down on both sides. Isomers of one complex are taken to interconvert freely.", "structures": "The lowest few forms of each molecule and the lowest path's saddles were relaxed in ωB97X-D3(BJ), in def2-TZVP with def2-SVP on C and H. So were that path's intermediates, and the reactants' complex and the deepest one where the potential binds them by over 34 kJ/mol, in one whole spin. That functional also gave the harmonic vibrations (by finite differences), the dipoles, the Mayer bond orders and the Hirshfeld charges, whose free atoms are spherical, spin-restricted Hartree–Fock ones.", "energies": "Single points on those structures in def2-TZVPD, with no counterpoise correction. ωB97M-V is the main method, and each molecule has the spin that is lowest in it. Open shells are unrestricted, and so is a singlet saddle, pair's complex or molecule with a partly filled d shell, where ωB97X-D3(BJ) finds that lower. Those states were tested for stability only in that functional, from which the others start. The d⁰ molecules of Cr, Ru and Os were tested too, unless a doubt says otherwise, but are taken as open shells only where all four functionals prefer that by 8 kJ/mol or more, since exact exchange favours it. Other singlet molecules are restricted and untested. r²SCAN has no exact exchange, and usually puts barriers too low. Spin–orbit coupling is left out, but for the levels of free O, OH and halogen atoms, which are from separate first-order PBE0 runs in our DFT code.", "CCSD(T)": "On restricted Hartree–Fock orbitals with a frozen core, in def2-TZVPP, plus MP2's change on going to def2-QZVPP. It isn't extrapolated to a complete basis. Transition metals' outer s and p shells, and the d shells of Ga to Br and In to I, are correlated in these valence bases with no counterpoise correction, which overbinds their saddles and complexes (by up to 26 kJ/mol, or 39%, in a few tests in MP2).", "thermal_terms": "Ideal gases at 1 bar, of rigid rotors with unscaled harmonic vibrations, each in one conformer. The entropy of modes under about 100 cm⁻¹ is damped by Grimme's formula. All the methods share these terms.", "rates": "Transition-state theory from the free reactants over each saddle, with Eckart's tunnelling. That is in series with their meeting, as hard spheres 5 Å across, and with the products' parting, by detailed balance with such a meeting (or for a single product, with its falling apart at kT/h). They're forward rates, in the limit of high pressure, with any complex in a steady state. An error of 10 kJ/mol changes one eightfold at 300 °C. The shared entropies' error can be tenfold too, and isn't in the spread."}, "known_errors": ["Against measurements on small molecules, ωB97M-V missed three of our five marks. Its reaction enthalpies are off by 7 kJ/mol on average (8%) in 27 cases with no transition metal, which passed, and by 20 (24%) in 14 with one, which missed. Its 16 rates of abstraction are off threefold on average, which passed. Its 12 other rates are off twentyfold, and their changes between like cases by 106%, which missed. The worst are its only two of transition metals: Ti(NMe2)4 with NH3 is ten million times too slow, for no known reason, and Fe(CO)4 with H2, which changes spin, 20,000 times too fast. Its 20 activation energies are off by 7 kJ/mol (42%), which missed. In that order CCSD(T), which lacks that Ti case, is off by 6%, 16%, elevenfold, eightfold and 21%. Four more cases have no calculated rate. Nearly all the rates are of silanes and germanes, and none is of Mo, W, Ru, Rh or Ir, nor of an exchange between centres, a silylation, an addition to an oxo or a transfer of O.", "In 47 random cases with a rate, most of them small, a separate search from other random starts gave one over ten times higher in 1 (2%), by 300,000 times, and over ten times lower in 2.", "DFT refines only the potential's lowest saddle for a stage, unless that fails. "], "molecules": {"Hf(CH3)F3": {"spin": "singlet", "reacting_bonds": ["Hf–F 1.91 Å, order 0.98"], "charges_e": ["Hf +0.97"], "dipole_D": 1.08, "symmetry_number": 3}, "Al(CH3)3": {"spin": "singlet", "reacting_bonds": ["Al–C 1.96 Å, order 1.05"], "dipole_D": 0.01, "symmetry_number": 6}, "Hf(CH3)2F2": {"spin": "singlet", "reacting_bonds": ["Hf–C 2.21 Å, order 1.02"], "charges_e": ["Hf +0.90"], "dipole_D": 1.33, "symmetry_number": 2}, "Al(CH3)2F": {"spin": "singlet", "reacting_bonds": ["Al–F 1.67 Å, order 1.06"], "charges_e": ["Al +0.65"], "dipole_D": 1.97, "symmetry_number": 2}}, "reaction_enthalpy_at_298_K_kJ_mol": {"ωB97M-V": 24.3, "PW6B95-D3(BJ)": 23.6, "PBE0-D3(BJ)": 25.7, "r²SCAN-D4": 26.1, "CCSD(T)": 21.9, "range": "4.2 kJ/mol, 17% of their mean size", "signs": "agree"}, "of_which_zero_point_kJ_mol": -1.9, "reaction_entropy_at_298_K_J_mol_K": 19.6, "ωB97M-V_reaction_free_energy_at_1_bar_kJ_mol": {"100 °C": 17.1, "200 °C": 15.4, "300 °C": 13.7, "400 °C": 11.9}, "paths": [{"whole_spin": "singlet", "tries": 64, "path": "The lowest found. A lower one may exist.", "stages": [{"no_barrier": "On the potential the free reactants can fall together into the products' complex with no barrier. ωB97X-D3(BJ) single points at 25 places on that approach, from +2 to -122 kJ/mol over those molecules in their lowest spins, show none over 4 kJ/mol, though one between two of them wouldn't show, and that functional and basis tend to bind more than ωB97M-V does."}], "lowest_complexes_found": [{"what": "the products' complex", "enthalpy_over_the_free_reactants_at_298_K_kJ_mol": {"ωB97M-V": -125.2, "PW6B95-D3(BJ)": -124.0, "PBE0-D3(BJ)": -116.3, "r²SCAN-D4": -125.9, "range": "9.6 kJ/mol, 8% of their mean size", "signs": "agree"}, "entropy_at_298_K_J_mol_K": -156.3, "parting": ["Hf–F 2.15 Å, order 0.42", "Al–C 4.41 Å, order 0.00"], "forming": ["Hf–C 2.20 Å, order 1.07", "Al–F 1.82 Å, order 0.58"], "other_bonds_between_the_two": ["F–Al 1.83 Å, order 0.57"], "charge_on_the_first_reactants_atoms_e": 0.0}]}], "rates": {"no_saddle": "The methods enter only by the reaction's free energy, so their agreement says nothing of the rate's error.", "°C": [100, 200, 300, 400], "log10_rate_constant_cm3_per_molecule_and_s": {"ωB97M-V": [-11.9, -11.2, -10.7, -10.4], "PW6B95-D3(BJ)": [-11.8, -11.1, -10.7, -10.3], "PBE0-D3(BJ)": [-12.1, -11.3, -10.8, -10.5], "r²SCAN-D4": [-12.2, -11.4, -10.9, -10.5], "CCSD(T)": [-11.6, -10.9, -10.5, -10.2], "range": [0.6, 0.5, 0.4, 0.3]}, "ωB97M-V_log10_chance_per_collision": [-2.4, -1.7, -1.3, -1.0], "ωB97M-V_limited_at_300_°C_by": "the products' parting, so this is only a ceiling, and the need to line up can make the real rate far lower"}, "doubts": ["Some of these results are doubtful; see the notes after them."], "notes_on_the_results": {"doubts": ["At 100 °C and 1 bar a complex's free energy in ωB97M-V is 66 kJ/mol under both the free reactants' and the products'. So once collisions have cooled it the pair can be held there, and the products may come far more slowly than this rate, which counts only free reactants."]}, "run_times": ["search over shapes, conformers and spins, with the learned potential OrbMol-v2, 4 runs (8 to 13 atoms): 15 to 27 s each on 4 vCPUs (AMD EPYC, Intel Xeon).", "ωB97X-D3(BJ) relaxations and vibrations, and single points in four functionals, in PySCF, 2 runs (8 to 11 atoms): 135 to 240 s each on 8 vCPUs (AMD EPYC).", "ωB97X-D3(BJ) relaxations and vibrations, and single points in four functionals, in PySCF, 2 runs (10 to 13 atoms): 127 to 320 s each on 4 vCPUs (AMD EPYC).", "search for a reaction's path, with the learned potential OrbMol-v2 (21 atoms): 607 s on 16 vCPUs (AMD EPYC).", "ωB97X-D3(BJ) single points along a path, in PySCF (21 atoms): 428 s on 8 vCPUs (AMD EPYC).", "ωB97X-D3(BJ) relaxation of a complex, its vibrations, and single points in four functionals, in PySCF, 2 runs (21 atoms): 1,750 to 1,932 s each on 8 vCPUs (AMD EPYC).", "CCSD(T) in a triple-zeta basis, and MP2 in that and a quadruple-zeta one, in PySCF, 3 runs (8 to 13 atoms): 176 to 486 s each on 8 vCPUs (AMD EPYC, Intel Xeon).", "CCSD(T) in a triple-zeta basis, and MP2 in that and a quadruple-zeta one, in PySCF (11 atoms): 921 s on 16 vCPUs (AMD EPYC)."]}